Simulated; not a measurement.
{"material": "Pnnm PtGe₂(101) on F-43m YNiSb(100)", "family": "metals on semiconductors and insulators", "design": {"substrate": "YNiSb", "film": "PtGe2", "fit": 1}, "method": "One abrupt interface between two stoichiometric slabs in vacuum, at 0 K, with the film strained to the substrate. Indices are on the axes of each space group's standard setting. Each crystal was relaxed beforehand in r²SCAN+rVV10 in VASP. The learned potential PET-MAD ranked its faces and endings, and with D3 chose the arrangement, and but for magnetic metals and some other magnets set the film's thinning and inner displacements and each slab's far face, which DFT holds as they are. r²SCAN+rVV10 in our DFT code (PAW, 480 eV, dipole correction) relaxed up to 6 Å on each side of the interface, and the same atoms of each slab alone, for up to three pairs of endings. The values are those of the pair with the highest work of separation less the cost of its two cuts, which is the potential's less what the bare slabs gain in DFT. Band edges are those of the unstrained bulk crystals in HSE06, plus any spin–orbit shift from r²SCAN in VASP, lined up by the atoms' potentials in each slab's middle, and followed to the interface along any field there.", "check_against_measurements": {"summary": "The barriers were compared with published measurements on 249 pairs, whatever face was measured and with a pair's two barriers related by its measured gap, and were 0.45 eV off for electrons and 0.53 for holes (root mean square), with the largest misses on wide gaps. Their differences between two substrates under one metal beat predicting none, though for electrons only narrowly without the gaps of over 5 eV, but those between two metals on one substrate didn't: they were 0.44 eV off against 0.38, though 70% of those measured at 0.2 eV or more had the right sign. The works were compared with those of 62 pairs, mostly from liquid drops on ceramics or glass and then raised by 28% (the median by which the solid metals' calculated surface energies exceed their liquids' measured surface tensions), and were 0.76 J/m² too high on average, most of all on nitrides, SiC and diamond, and their differences were worse than predicting none (1.04 against 0.54 J/m²). The dipole is unchecked. Where two metals' barriers were calculated to differ by 0.65 eV or more, the measured difference was typically a third of that, so a ranking of metals is the calculation's, and may not hold in real contacts. The 25 electron barriers that were calculated at 0.6 eV or less, with 1.5 eV or more for holes, were 0.5 eV too low on average. About a fifth of the library was added after this comparison: most of its magnets, ordered alloys and semimetals, every crystal of over 24 atoms, and those with Pr, Nd or a noble gas. Eleven electron barriers with those metals, seven of them Cr's, were then 0.77 eV off, or 0.43 without Cr on BN, which was 2.2 eV too low. Three more were stopped unfinished.", "properties": {"electron barrier": {"bar": "missed, with an error in a change of substrate of 0.63 eV, against a bar of 0.40 and 1.31 for predicting no change", "least_change_taken_as_resolved": "0.65 eV"}, "hole barrier": {"bar": "missed, with an error in a change of substrate of 0.80 eV, against a bar of 0.40 and 1.71 for predicting no change", "least_change_taken_as_resolved": "0.8 eV"}}, "failed": {"a barrier's change between two metals on one substrate": "an error of 0.44 eV, against a bar of 0.40 and 0.38 for predicting no change", "work of separation": "an error in a change of 1.04 J/m², against a bar of 0.45 and 0.54 for predicting no change"}}, "known_limit": "Against measurements of liquid metals on crystals with a gap, this method's works of separation did worse than predicting no change. They are those of ideal, clean faces, and can be many times the measured ones, above all on diamond, SiC and nitrides. Our DFT code often warns that a k-mesh, which is shifted off Γ, lacks the crystal's symmetry. For 107 bulk crystals with that warning, the HSE06 gaps were within 0.1 eV of VASP's. Its effect on the slabs is untested.", "warnings": ["Nothing tests how far the two crystals would react in time, or whether this interface could be grown. Other faces, endings or oxygen contents can give very different values."], "caution": "Some of these results are doubtful; see the notes after them.", "substrate": {"formula": "YNiSb", "space_group": "F-43m", "lattice_lengths_A": [6.312, 6.312, 6.312], "face": "(100)", "cells_in_the_ending": 2, "outer_planes_before_relaxing": "Ni, Y₂Sb₂ at 1.6 Å", "on_the_relaxed_bare_face": "each element's outermost atom lies at a depth of 0.0 Å for Ni, 1.1 Å for Sb and 1.1 Å for Y", "hse06_gap_eV": 0.4, "r2scan_rvv10_gap_without_spin_orbit_coupling_eV": 0.4, "spin_orbit_coupling_included": true, "bare_ionisation_energy_eV": 3.8, "bare_electron_affinity_eV": 3.4}, "film": {"formula": "PtGe2", "space_group": "Pnnm", "lattice_lengths_A": [5.759, 6.216, 2.939], "face": "(101)", "cells_in_the_ending": 1, "outer_planes_before_relaxing": "Ge₂, Pt₂ at 0.4 Å, Ge₂ at 0.9 Å, Ge₂ at 2.6 Å", "on_the_relaxed_bare_face": "each element's outermost atom lies at a depth of 0.0 Å for Ge and 0.0 Å for Pt", "note": "The lattice lengths are the unstrained crystal's, and the bare levels the strained film's.", "bare_work_function_eV": 4.53}, "fit": "1 cell of PtGe₂(101) on 2 of YNiSb(100), with [10-1] along [001], in 39.8 Å² and 72 atoms; the film is strained by +1.6% and −2.4% in the plane and +0.4% along its normal", "values": {"electron_barrier_eV": 0.23, "hole_barrier_eV": 0.17, "work_of_separation_J_per_m2": 2.38, "shortest_distance_across_A": 2.39, "interface_dipole_eV": 0.9}, "standard_errors": {}, "definitions": {"electron_barrier_eV": "The substrate's conduction edge less the Fermi level.", "hole_barrier_eV": "The Fermi level less the substrate's valence edge.", "work_of_separation_J_per_m2": "The energy to part the interface into two relaxed slabs, with the film still strained.", "shortest_distance_across_A": "The shortest distance between an atom of the substrate and one of the film.", "interface_dipole_eV": "How far joining raises the film's levels against the substrate's, from where a common vacuum level puts them."}, "search": ["the learned potential PET-MAD, with D3's dispersion, relaxed 32 placings, and has a work of separation of 2.50 J/m² for this one", "YNiSb(100) is made neutral by a partly filled outer plane, and ends, before relaxing and in 2 cells of its face, in Ni, Y₂Sb₂ at 1.6 Å", "PtGe₂ ends, before relaxing and in one cell of its face, in Ge₂, Pt₂ at 0.4 Å, Ge₂ at 0.9 Å, Ge₂ at 2.6 Å"], "other_endings": [], "bonding": "shortest distance across 2.39 Å (Ge–Ni, the film's atom first); contacts within 1.17 times their covalent radii and 0.7 Å of both atoms' shortest: Ge–Ni 7.5 per nm² at 2.39–2.82 Å, Pt–Ni 5.0 per nm² at 2.73–2.76 Å, Pt–Y 5.0 per nm² at 2.88–2.92 Å, Ge–Sb 5.0 per nm² at 3.01–3.02 Å, Ge–Y 5.0 per nm² at 3.18–3.23 Å", "structure": {"cell_A": [[4.463, 4.463, 0.0], [-4.463, 4.463, 0.0], [0.0, 0.0, 48.0]], "symbols": "Ni Y Sb Y Sb Ni Ni Y Sb Y Sb Ni Ni Y Sb Y Sb Ni Ni Y Sb Y Sb Ni Ni Y Sb Y Sb Ni Ni Y Sb Y Sb Ni Ni Y Sb Y Sb Ni Ge Ge Pt Pt Ge Ge Ge Ge Pt Pt Ge Ge Ge Ge Pt Pt Ge Ge Ge Ge Pt Pt Ge Ge Ge Ge Pt Pt Ge Ge", "substrate_atoms": 42, "positions_from_the_learned_potential_A": [[-2.23, 4.47, 7.07], [4.38, 4.47, 8.26], [-2.23, 2.24, 8.21], [0.08, 4.47, 8.26], [-2.23, 6.69, 8.21], [0.0, 6.7, 9.83], [-0.0, 2.23, 9.83], [-2.23, 6.69, 11.39], [0.01, 4.46, 11.39], [-2.23, 2.24, 11.39], [4.45, 4.46, 11.39], [-2.23, 4.46, 12.95], [2.23, 4.46, 12.95], [-4.46, 4.46, 14.53], [-2.23, 2.23, 14.53], [0.0, 4.46, 14.53], [-2.23, 6.69, 14.53], [-0.0, 6.69, 16.11], [-0.0, 2.23, 16.11], [2.23, 2.23, 17.69], [0.0, 4.46, 17.69], [-2.23, 2.23, 17.69], [0.0, 0.0, 17.69], [-2.23, 4.46, 19.27], [2.23, 4.46, 19.27], [-4.46, 4.46, 20.84], [-2.23, 2.23, 20.84], [0.0, 4.46, 20.84], [-2.23, 6.69, 20.84], [0.0, 6.69, 22.42], [0.0, 2.23, 22.42], [2.23, 2.23, 23.97], [-0.01, 4.47, 24.02], [2.24, 6.69, 23.95], [-0.0, 8.91, 24.03], [-2.24, 4.48, 25.56], [2.21, 4.42, 25.58], [-0.04, 8.71, 27.28], [-2.14, 2.23, 26.99], [-0.03, 4.63, 27.27], [2.0, 2.2, 27.1], [-0.21, 2.18, 28.69], [0.87, 1.8, 40.93], [2.07, 5.08, 40.92], [-0.09, 4.03, 40.58], [-0.17, 8.57, 40.58], [-1.12, 6.29, 40.44], [-2.38, 3.09, 40.44], [-0.28, 0.66, 38.36], [0.91, 3.94, 38.36], [-1.36, 2.88, 38.02], [-1.34, 7.31, 38.02], [-2.38, 5.1, 37.59], [0.89, 6.3, 37.59], [3.22, 4.14, 35.83], [-0.09, 2.96, 35.81], [2.14, 6.35, 35.37], [-2.32, 6.35, 35.37], [-3.41, 4.11, 34.91], [-0.09, 5.29, 34.93], [2.25, 3.19, 33.19], [-1.04, 2.0, 33.16], [1.2, 5.4, 32.73], [-3.28, 5.42, 32.75], [0.13, 7.61, 32.34], [-1.07, 4.35, 32.36], [1.31, 2.18, 30.5], [2.44, 5.4, 30.37], [0.2, 4.44, 30.17], [-4.25, 4.38, 30.15], [-0.84, 6.64, 29.61], [-2.02, 3.37, 29.76]], "relaxed_positions_A": [[-2.23, 4.47, 7.07], [4.38, 4.47, 8.26], [-2.23, 2.24, 8.21], [0.08, 4.47, 8.26], [-2.23, 6.69, 8.21], [0.0, 6.7, 9.83], [-0.0, 2.23, 9.83], [-2.23, 6.69, 11.39], [0.01, 4.46, 11.39], [-2.23, 2.24, 11.39], [4.45, 4.46, 11.39], [-2.23, 4.46, 12.95], [2.23, 4.46, 12.95], [-4.46, 4.46, 14.53], [-2.23, 2.23, 14.53], [0.0, 4.46, 14.53], [-2.23, 6.69, 14.53], [0.0, 6.69, 16.11], [0.0, 2.23, 16.11], [2.23, 2.23, 17.69], [0.0, 4.46, 17.69], [-2.23, 2.23, 17.69], [0.0, 0.0, 17.69], [-2.23, 4.46, 19.27], [2.23, 4.46, 19.27], [-4.46, 4.46, 20.84], [-2.23, 2.23, 20.84], [0.0, 4.46, 20.84], [-2.23, 6.69, 20.84], [0.0, 6.69, 22.42], [0.0, 2.23, 22.42], [2.23, 2.23, 23.98], [0.0, 4.48, 24.03], [2.24, 6.7, 23.96], [0.0, 8.92, 24.03], [-2.24, 4.49, 25.59], [2.22, 4.42, 25.59], [-0.04, 8.71, 27.3], [-2.14, 2.23, 27.0], [-0.01, 4.64, 27.3], [2.0, 2.21, 27.11], [-0.18, 2.21, 28.68], [0.83, 1.76, 40.95], [2.02, 5.04, 40.94], [-0.13, 3.99, 40.6], [-0.21, 8.53, 40.6], [-1.16, 6.25, 40.46], [-2.42, 3.05, 40.46], [-0.32, 0.62, 38.38], [0.87, 3.9, 38.38], [-1.41, 2.84, 38.04], [-1.38, 7.27, 38.04], [-2.42, 5.06, 37.61], [0.85, 6.26, 37.61], [3.18, 4.09, 35.85], [-0.14, 2.92, 35.83], [2.1, 6.31, 35.39], [-2.37, 6.31, 35.39], [-3.45, 4.07, 34.93], [-0.14, 5.25, 34.94], [2.23, 3.16, 33.21], [-1.07, 1.97, 33.18], [1.16, 5.38, 32.78], [-3.3, 5.39, 32.78], [0.09, 7.62, 32.36], [-1.08, 4.3, 32.36], [1.33, 2.18, 30.53], [2.45, 5.38, 30.39], [0.22, 4.44, 30.2], [-4.25, 4.38, 30.16], [-0.83, 6.64, 29.64], [-2.0, 3.37, 29.79]], "largest_force_eV_per_A": 0.014}, "notes_on_the_results": {"warnings": ["The slab of YNiSb carries a field, by which its levels are put 0.15 eV higher at the interface than in its middle. The values are less sure for that.", "Alone, the slab of YNiSb has states deep in its gap, as a face that isn't fully reconstructed does. Its bare levels, the dipole and the work may therefore be far from a real surface's, and so may the line-up where the crystals hardly bond.", "Alone, the slab of PtGe₂ has rearranged, moving an atom of Ge by 1.5 Å. Its bare levels are that slab's, and the work is measured against it."]}, "run_times": ["structure search with the learned potential PET-MAD and D3 (72 atoms): 154 s on 16 vCPUs (AMD EPYC).", "r²SCAN+rVV10 potentials and edges of a bulk crystal in our DFT code (3 atoms): 7 s on 16 vCPUs (Intel Xeon).", "HSE06 band edges of a bulk crystal in our DFT code (3 atoms): 7 s on 16 vCPUs (AMD EPYC).", "r²SCAN+rVV10 relaxation of a slab in our DFT code, 3 runs (30 to 72 atoms): 60 to 295 s each on 16 vCPUs (AMD EPYC, Intel Xeon).", "r²SCAN+rVV10 single point of a slab in our DFT code, 3 runs (30 to 72 atoms): 32 to 256 s each on 16 vCPUs (AMD EPYC)."]}